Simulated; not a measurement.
{"series": "Reactions of CoCp(CO)2 in the gas: exchange at Co–Cp", "what_changes": "the other molecule", "about": "These values are gathered from the members' own records, and the series may have further members that aren't given here. A pair of members is compared in the methods that have both. The methods disagree on it if two put it in opposite orders, each by more than any stated margin, and it's otherwise too close to tell if one is within that margin. Signs are counted likewise. A percentage is null where the mean size is within the margin. Agreement between methods doesn't show that they're right.", "quantities": [{"quantity": "the reaction's enthalpy at 298 K, in kJ/mol", "methods_and_checks": ["Single points in def2-TZVPD in PySCF, on ωB97X-D3(BJ) structures (or in a few cases ωB97X-V's) that the learned potential OrbMol-v2 proposed, with harmonic thermal terms. Each is one reaction of free molecules in the gas, which was listed by rule, and the pair may react faster in another way. Against measurements on small molecules, ωB97M-V missed three of our five marks. Its reaction enthalpies are off by 7 kJ/mol on average (8%) in 27 cases with no transition metal, which passed, and by 20 (24%) in 14 with one, which missed. Its 16 rates of abstraction are off threefold on average, which passed. Its 12 other rates are off twentyfold, and their changes between like cases by 106%, which missed. The worst are its only two of transition metals: Ti(NMe2)4 with NH3 is ten million times too slow, for no known reason, and Fe(CO)4 with H2, which changes spin, 20,000 times too fast. Its 20 activation energies are off by 7 kJ/mol (42%), which missed. In that order CCSD(T), which lacks that Ti case, is off by 6%, 16%, elevenfold, eightfold and 21%. Four more cases have no calculated rate. Nearly all the rates are of silanes and germanes, and none is of Mo, W, Ru, Rh or Ir, nor of an exchange between centres, a silylation, an addition to an oxo or a transfer of O."], "members": [{"member": "CoCp(CO)2 + Al(CH3)3 → Co(CH3)(CO)2 + Al(CH3)2Cp (Cp is cyclopentadienyl, C5H5) (Co(CH3)(CO)2 as a triplet)", "note": "Its own record has doubts.", "ωB97M-V": 141.1, "PW6B95-D3(BJ)": 142.9, "PBE0-D3(BJ)": 144.5, "r²SCAN-D4": 193.9}, {"member": "CoCp(CO)2 + AlCl3 → CoCl(CO)2 + AlCpCl2 (Cp is cyclopentadienyl, C5H5) (CoCl(CO)2 as a triplet)", "note": "Its own record has doubts.", "ωB97M-V": 76.4, "PW6B95-D3(BJ)": 79.2, "PBE0-D3(BJ)": 82.2, "r²SCAN-D4": 141.4}, {"member": "CoCp(CO)2 + AlH3 → CoH(CO)2 + AlH2Cp (Cp is cyclopentadienyl, C5H5) (CoH(CO)2 as a triplet)", "note": "Its own record has doubts.", "ωB97M-V": 111.9, "PW6B95-D3(BJ)": 114.6, "PBE0-D3(BJ)": 115.2, "r²SCAN-D4": 165.2}, {"member": "CoCp(CO)2 + CH3OH → Co(CH3O)(CO)2 + CpH (Cp is cyclopentadienyl, C5H5) (Co(CH3O)(CO)2 as a triplet)", "note": "Its own record has doubts.", "ωB97M-V": 132.6, "PW6B95-D3(BJ)": 141.4, "PBE0-D3(BJ)": 139.2, "r²SCAN-D4": 173.2}, {"member": "CoCp(CO)2 + HCOOH → Co(HCOO)(CO)2 + CpH (Cp is cyclopentadienyl, C5H5) (Co(HCOO)(CO)2 as a triplet)", "note": "Its own record has doubts.", "ωB97M-V": 46.1, "PW6B95-D3(BJ)": 61.1, "PBE0-D3(BJ)": 64.4, "r²SCAN-D4": 106.8}, {"member": "CoCp(CO)2 + HCl → CoCl(CO)2 + CpH (Cp is cyclopentadienyl, C5H5) (CoCl(CO)2 as a triplet)", "note": "Its own record has doubts.", "ωB97M-V": 25.4, "PW6B95-D3(BJ)": 38.5, "PBE0-D3(BJ)": 37.3, "r²SCAN-D4": 90.3}, {"member": "CoCp(CO)2 + HI → CoI(CO)2 + CpH (Cp is cyclopentadienyl, C5H5) (CoI(CO)2 as a triplet)", "note": "Its own record has doubts.", "ωB97M-V": 3.2, "PW6B95-D3(BJ)": 14.9, "PBE0-D3(BJ)": 13.0, "r²SCAN-D4": 71.0}, {"member": "CoCp(CO)2 + N2H4 → Co(NH2NH)(CO)2 + CpH (Cp is cyclopentadienyl, C5H5)", "note": "Its own record has doubts.", "ωB97M-V": 111.9, "PW6B95-D3(BJ)": 112.8, "PBE0-D3(BJ)": 108.4, "r²SCAN-D4": 100.9}, {"member": "CoCp(CO)2 + SiH4 → Co(SiH3)(CO)2 + CpH (Cp is cyclopentadienyl, C5H5) (Co(SiH3)(CO)2 as a triplet)", "note": "Its own record has doubts.", "ωB97M-V": 174.1, "PW6B95-D3(BJ)": 184.4, "PBE0-D3(BJ)": 175.0, "r²SCAN-D4": 234.4}], "agreement": {"margin": 4.0, "all methods": {"on_each_member's_sign": {"agree": 8, "disagree": 0, "too_close_to_tell": 1}, "on_each_pair's_order": {"agree": 32, "disagree": 2, "too_close_to_tell": 2}}, "PW6B95-D3(BJ) against ωB97M-V": {"on_each_member's_sign": {"agree": 8, "disagree": 0, "too_close_to_tell": 1}, "on_each_pair's_order": {"agree": 34, "disagree": 0, "too_close_to_tell": 2}, "mean_difference": 7.46, "mean_absolute_difference_as_percent_of_the_mean_size": 8.2, "mean_absolute_difference_in_changes_between_members_as_percent_of_their_mean_size": 9.3}, "PBE0-D3(BJ) against ωB97M-V": {"on_each_member's_sign": {"agree": 8, "disagree": 0, "too_close_to_tell": 1}, "on_each_pair's_order": {"agree": 35, "disagree": 0, "too_close_to_tell": 1}, "mean_difference": 6.28, "mean_absolute_difference_as_percent_of_the_mean_size": 7.7, "mean_absolute_difference_in_changes_between_members_as_percent_of_their_mean_size": 11.0}, "r²SCAN-D4 against ωB97M-V": {"on_each_member's_sign": {"agree": 8, "disagree": 0, "too_close_to_tell": 1}, "on_each_pair's_order": {"agree": 33, "disagree": 2, "too_close_to_tell": 1}, "mean_difference": 50.5, "mean_absolute_difference_as_percent_of_the_mean_size": 57.9, "mean_absolute_difference_in_changes_between_members_as_percent_of_their_mean_size": 33.9}}}, {"quantity": "the enthalpy of the fastest path's highest saddle over the free reactants at 298 K, in kJ/mol", "methods_and_checks": ["Single points in def2-TZVPD in PySCF, on ωB97X-D3(BJ) structures (or in a few cases ωB97X-V's) that the learned potential OrbMol-v2 proposed, with harmonic thermal terms. Each is one reaction of free molecules in the gas, which was listed by rule, and the pair may react faster in another way. Against measurements on small molecules, ωB97M-V missed three of our five marks. Its reaction enthalpies are off by 7 kJ/mol on average (8%) in 27 cases with no transition metal, which passed, and by 20 (24%) in 14 with one, which missed. Its 16 rates of abstraction are off threefold on average, which passed. Its 12 other rates are off twentyfold, and their changes between like cases by 106%, which missed. The worst are its only two of transition metals: Ti(NMe2)4 with NH3 is ten million times too slow, for no known reason, and Fe(CO)4 with H2, which changes spin, 20,000 times too fast. Its 20 activation energies are off by 7 kJ/mol (42%), which missed. In that order CCSD(T), which lacks that Ti case, is off by 6%, 16%, elevenfold, eightfold and 21%. Four more cases have no calculated rate. Nearly all the rates are of silanes and germanes, and none is of Mo, W, Ru, Rh or Ir, nor of an exchange between centres, a silylation, an addition to an oxo or a transfer of O."], "members": [{"member": "CoCp(CO)2 + CH3OH → Co(CH3O)(CO)2 + CpH (Cp is cyclopentadienyl, C5H5) (Co(CH3O)(CO)2 as a triplet)", "note": "Its own record has doubts.", "ωB97M-V": 104.6, "PW6B95-D3(BJ)": 118.4, "PBE0-D3(BJ)": 105.0, "r²SCAN-D4": 129.8}, {"member": "CoCp(CO)2 + HCOOH → Co(HCOO)(CO)2 + CpH (Cp is cyclopentadienyl, C5H5) (Co(HCOO)(CO)2 as a triplet)", "note": "Its own record has doubts.", "ωB97M-V": 52.0, "PW6B95-D3(BJ)": 61.6, "PBE0-D3(BJ)": 54.1, "r²SCAN-D4": 82.5}, {"member": "CoCp(CO)2 + HCl → CoCl(CO)2 + CpH (Cp is cyclopentadienyl, C5H5) (CoCl(CO)2 as a triplet)", "note": "Its own record has doubts.", "ωB97M-V": 51.3, "PW6B95-D3(BJ)": 57.3, "PBE0-D3(BJ)": 48.4, "r²SCAN-D4": 87.9}, {"member": "CoCp(CO)2 + HI → CoI(CO)2 + CpH (Cp is cyclopentadienyl, C5H5) (CoI(CO)2 as a triplet)", "note": "Its own record has doubts.", "ωB97M-V": 56.6, "PW6B95-D3(BJ)": 54.0, "PBE0-D3(BJ)": 47.2, "r²SCAN-D4": 88.5}, {"member": "CoCp(CO)2 + N2H4 → Co(NH2NH)(CO)2 + CpH (Cp is cyclopentadienyl, C5H5)", "note": "Its own record has doubts.", "ωB97M-V": 156.8, "PW6B95-D3(BJ)": 154.6, "PBE0-D3(BJ)": 132.9, "r²SCAN-D4": 128.3}, {"member": "CoCp(CO)2 + SiH4 → Co(SiH3)(CO)2 + CpH (Cp is cyclopentadienyl, C5H5) (Co(SiH3)(CO)2 as a triplet)", "note": "Its own record has doubts.", "ωB97M-V": 166.8, "PW6B95-D3(BJ)": 165.2, "PBE0-D3(BJ)": 143.8, "r²SCAN-D4": 160.1}], "agreement": {"margin": 4.0, "all methods": {"on_each_member's_sign": {"agree": 6, "disagree": 0}, "on_each_pair's_order": {"agree": 11, "disagree": 2, "too_close_to_tell": 2}}, "PW6B95-D3(BJ) against ωB97M-V": {"on_each_member's_sign": {"agree": 6, "disagree": 0}, "on_each_pair's_order": {"agree": 12, "disagree": 1, "too_close_to_tell": 2}, "mean_difference": 3.83, "mean_absolute_difference_as_percent_of_the_mean_size": 6.1, "mean_absolute_difference_in_changes_between_members_as_percent_of_their_mean_size": 13.3}, "PBE0-D3(BJ) against ωB97M-V": {"on_each_member's_sign": {"agree": 6, "disagree": 0}, "on_each_pair's_order": {"agree": 12, "disagree": 1, "too_close_to_tell": 2}, "mean_difference": -9.45, "mean_absolute_difference_as_percent_of_the_mean_size": 10.5, "mean_absolute_difference_in_changes_between_members_as_percent_of_their_mean_size": 22.0}, "r²SCAN-D4 against ωB97M-V": {"on_each_member's_sign": {"agree": 6, "disagree": 0}, "on_each_pair's_order": {"agree": 12, "disagree": 0, "too_close_to_tell": 3}, "mean_difference": 14.8, "mean_absolute_difference_as_percent_of_the_mean_size": 27.1, "mean_absolute_difference_in_changes_between_members_as_percent_of_their_mean_size": 47.5}}}]}